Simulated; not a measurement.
{"material": "P4₂/mnm TiO₂(110) on F-43m TiCoSb(110)", "family": "junctions of semiconductors and insulators", "design": {"substrate": "TiCoSb", "film": "TiO2", "fit": 1}, "method": "One abrupt interface between two stoichiometric slabs in vacuum, at 0 K, with the film strained to the substrate. Indices are on the axes of each space group's standard setting. Each crystal was relaxed beforehand in r²SCAN+rVV10 in VASP. The learned potential PET-MAD ranked its faces and endings, and with D3 chose the arrangement, and but for magnetic metals and some other magnets set the film's thinning and inner displacements and each slab's far face, which DFT holds as they are. r²SCAN+rVV10 in our DFT code (PAW, 480 eV, dipole correction) relaxed up to 6 Å on each side of the interface, and the same atoms of each slab alone, for up to three pairs of endings. The values are those of the pair with the highest work of separation less the cost of its two cuts, which is the potential's less what the bare slabs gain in DFT. Band edges are those of the unstrained bulk crystals in HSE06, plus any spin–orbit shift from r²SCAN in VASP, lined up by the atoms' potentials in each slab's middle, and followed to the interface along any field there.", "check_against_measurements": {"summary": "The valence offsets were compared with published measurements on 103 pairs, whatever face was measured, and the conduction offsets on 40, many of them derived from measured gaps. They were 0.91 and 0.93 eV off (root mean square). Half of the valence offsets were within 0.38 eV, but 19 missed by over 1 eV, and the worst by 3.9 eV. Sorted afterwards, those with a face that is said to be made neutral by a partly filled plane, or with a warning of a field, did no better than predicting no change, and those with a gap of over 6 eV were about 1.2 eV off. The work and the dipole are unchecked. About a fifth of the library was added after this comparison: most of its magnets, ordered alloys and semimetals, every crystal of over 24 atoms, and those with Pr, Nd or a noble gas.", "properties": {"valence offset": {"bar": "missed, with a mean error in a change of 0.92 eV, against a bar of 0.35 and 1.76 for predicting no change", "least_change_taken_as_resolved": "0.95 eV"}, "conduction offset": {"bar": "missed, with a mean error in a change of 0.70 eV, against a bar of 0.35 and 1.42 for predicting no change", "least_change_taken_as_resolved": "0.95 eV"}}}, "known_limit": "Our DFT code often warns that a k-mesh, which is shifted off Γ, lacks the crystal's symmetry. For 107 bulk crystals with that warning, the HSE06 gaps were within 0.1 eV of VASP's. Its effect on the slabs is untested.", "warnings": ["Nothing tests how far the two crystals would react in time, or whether this interface could be grown. Other faces, endings or oxygen contents can give very different values."], "caution": "Some of these results are doubtful; see the notes after them.", "substrate": {"formula": "TiCoSb", "space_group": "F-43m", "lattice_lengths_A": [5.84, 5.84, 5.84], "face": "(110)", "cells_in_the_ending": 1, "outer_planes_before_relaxing": "TiCoSb, TiCoSb at 2.1 Å", "on_the_relaxed_bare_face": "each element's outermost atom lies at a depth of 0.0 Å for Sb, 0.4 Å for Ti and 0.4 Å for Co", "hse06_gap_eV": 1.4, "r2scan_rvv10_gap_without_spin_orbit_coupling_eV": 1.21, "spin_orbit_coupling_included": true, "bare_ionisation_energy_eV": 4.84, "bare_electron_affinity_eV": 3.44}, "film": {"formula": "TiO2", "space_group": "P4_2/mnm", "lattice_lengths_A": [4.587, 4.587, 2.957], "face": "(110)", "cells_in_the_ending": 1, "outer_planes_before_relaxing": "O, Ti₂O₂ at 1.3 Å, O at 2.5 Å", "on_the_relaxed_bare_face": "each element's outermost atom lies at a depth of 0.0 Å for O and 1.1 Å for Ti", "note": "The lattice lengths are the unstrained crystal's, and the bare levels the strained film's.", "hse06_gap_eV": 3.37, "r2scan_rvv10_gap_without_spin_orbit_coupling_eV": 2.21, "spin_orbit_coupling_included": false, "bare_ionisation_energy_eV": 8.08, "bare_electron_affinity_eV": 4.7}, "fit": "4 cells of TiO₂(110) on 3 of TiCoSb(110), with [001] along [001], in 72.3 Å² and 243 atoms; the film is strained by −1.3% and −4.5% in the plane and +0.6% along its normal", "values": {"valence_offset_eV": -2.52, "conduction_offset_eV": -0.54, "work_of_separation_J_per_m2": 1.24, "shortest_distance_across_A": 1.96, "interface_dipole_eV": 0.72, "alignment": "staggered (type II), with the lower conduction edge in TiO₂ and the higher valence edge in TiCoSb"}, "standard_errors": {"valence_offset_eV": 0.07, "conduction_offset_eV": 0.07, "interface_dipole_eV": 0.07}, "definitions": {"valence_offset_eV": "The film's valence edge less the substrate's.", "conduction_offset_eV": "The film's conduction edge less the substrate's.", "work_of_separation_J_per_m2": "The energy to part the interface into two relaxed slabs, with the film still strained.", "shortest_distance_across_A": "The shortest distance between an atom of the substrate and one of the film.", "interface_dipole_eV": "How far joining raises the film's levels against the substrate's, from where a common vacuum level puts them.", "standard_errors": "Rough allowances for tied endings, a field in a slab, charge in r²SCAN's bands or a semimetal's gap on the k-mesh. They aren't statistical, and leave out the method's own error."}, "search": ["the learned potential PET-MAD, with D3's dispersion, relaxed 32 placings, and has a work of separation of 1.71 J/m² for this one", "TiCoSb ends, before relaxing and in one cell of its face, in TiCoSb, TiCoSb at 2.1 Å", "TiO₂ ends, before relaxing and in one cell of its face, in O, Ti₂O₂ at 1.3 Å, O at 2.5 Å"], "other_endings": [], "bonding": "shortest distance across 1.96 Å (O–Co, the film's atom first); contacts within 1.17 times their covalent radii and 0.7 Å of both atoms' shortest: O–Co 2.8 per nm² at 1.96–1.99 Å, O–Ti 8.3 per nm² at 2.00–2.32 Å, Ti–Co 1.4 per nm² at 2.22 Å, Ti–Sb 4.1 per nm² at 3.35–3.44 Å, Ti–Ti 2.8 per nm² at 3.52–3.64 Å", "structure": {"cell_A": [[0.0, 5.84, 0.0], [-12.387, 0.0, 0.0], [0.0, 0.0, 56.0]], "symbols": "Ti Co Sb Ti Co Sb Ti Co Sb Ti Co Sb Ti Co Sb Ti Co Sb Ti Co Sb Ti Co Sb Ti Co Sb Ti Co Sb Ti Co Sb Ti Co Sb Ti Co Sb Ti Co Sb Ti Co Sb Ti Co Sb Ti Co Sb Ti Co Sb Ti Co Sb Ti Co Sb Ti Co Sb Ti Co Sb Ti Co Sb Ti Co Sb Ti Co Sb Ti Co Sb Ti Co Sb Ti Co Sb Ti Co Sb Ti Co Sb Ti Co Sb Ti Co Sb Ti Co Sb O Ti Ti O O O O Ti Ti O O O O Ti Ti O O O O Ti Ti O O O O Ti Ti O O O O Ti Ti O O O O Ti Ti O O O O Ti Ti O O O O Ti Ti O O O O Ti Ti O O O O Ti Ti O O O O Ti Ti O O O O Ti Ti O O O O Ti Ti O O O O Ti Ti O O O O Ti Ti O O O O Ti Ti O O O O Ti Ti O O O O Ti Ti O O O O Ti Ti O O O O Ti Ti O O O O Ti Ti O O O O Ti Ti O O O O Ti Ti O O O", "substrate_atoms": 99, "positions_from_the_learned_potential_A": [[-8.26, 5.75, 7.57], [-6.2, 4.3, 7.6], [-8.26, 2.81, 7.26], [-6.19, 2.92, 9.42], [-8.26, 1.41, 9.49], [-6.2, 5.84, 9.53], [-8.26, 5.83, 11.56], [-6.2, 4.37, 11.57], [-8.26, 2.91, 11.52], [-6.19, 2.92, 13.6], [-8.26, 1.46, 13.6], [-6.19, 0.0, 13.6], [-8.26, 0.0, 15.66], [-6.19, 4.38, 15.66], [-8.26, 2.92, 15.66], [-6.19, 2.92, 17.73], [-8.26, 1.46, 17.73], [-6.19, 0.0, 17.73], [-8.26, 0.0, 19.79], [-6.19, 4.38, 19.79], [-8.26, 2.92, 19.79], [-6.19, 2.92, 21.86], [-8.26, 1.46, 21.86], [-6.19, 0.0, 21.86], [-8.26, 5.84, 23.94], [-6.2, 4.36, 23.9], [-8.31, 2.92, 23.88], [-6.19, 2.89, 25.75], [-8.26, 1.46, 25.93], [-6.19, 0.01, 26.02], [-8.28, 0.13, 28.55], [-6.15, 4.54, 28.1], [-8.15, 3.2, 27.61], [-4.13, 5.75, 7.57], [-2.07, 4.3, 7.6], [-4.13, 2.81, 7.26], [-2.06, 2.92, 9.42], [-4.13, 1.41, 9.49], [-2.07, 5.84, 9.53], [-4.13, 5.83, 11.56], [-2.07, 4.37, 11.57], [-4.13, 2.91, 11.52], [-2.06, 2.92, 13.6], [-4.13, 1.46, 13.6], [-2.06, 0.0, 13.6], [-4.13, 0.0, 15.66], [-2.06, 4.38, 15.66], [-4.13, 2.92, 15.66], [-2.06, 2.92, 17.73], [-4.13, 1.46, 17.73], [-2.06, 0.0, 17.73], [-4.13, 0.0, 19.79], [-2.06, 4.38, 19.79], [-4.13, 2.92, 19.79], [-2.06, 2.92, 21.86], [-4.13, 1.46, 21.86], [-2.06, 0.0, 21.86], [-4.13, 0.0, 23.91], [-2.05, 4.38, 23.91], [-4.09, 2.93, 23.87], [-1.99, 2.95, 25.98], [-4.13, 1.43, 25.87], [-2.07, 0.03, 25.97], [-3.97, 0.13, 28.48], [-2.05, 4.41, 27.95], [-4.24, 3.06, 27.66], [-0.0, 5.75, 7.57], [-10.33, 4.3, 7.6], [-0.0, 2.81, 7.26], [-10.32, 2.92, 9.42], [-0.0, 1.41, 9.49], [-10.32, 5.84, 9.53], [-12.39, 5.83, 11.56], [-10.32, 4.37, 11.57], [-0.0, 2.91, 11.52], [-10.32, 2.92, 13.6], [0.0, 1.46, 13.6], [-10.32, 0.0, 13.6], [0.0, 0.0, 15.66], [-10.32, 4.38, 15.66], [0.0, 2.92, 15.66], [-10.32, 2.92, 17.73], [0.0, 1.46, 17.73], [-10.32, 0.0, 17.73], [0.0, 0.0, 19.79], [-10.32, 4.38, 19.79], [0.0, 2.92, 19.79], [-10.32, 2.92, 21.86], [0.0, 1.46, 21.86], [-10.32, 0.0, 21.86], [-12.37, 5.84, 23.94], [-10.34, 4.4, 23.95], [-12.39, 2.91, 23.92], [-10.39, 2.96, 26.0], [-0.0, 1.46, 26.01], [-10.33, 0.03, 26.07], [-0.12, 5.78, 28.21], [-10.33, 4.47, 28.11], [-12.35, 2.84, 28.13], [-6.01, 4.57, 48.74], [-2.92, 4.57, 47.14], [-6.02, 0.2, 47.67], [-4.1, 0.19, 47.51], [-1.75, 0.19, 47.53], [-6.03, 4.56, 46.14], [-2.92, 4.57, 45.36], [-6.02, 4.56, 44.3], [-2.92, 0.19, 43.98], [-1.06, 0.18, 44.15], [-4.78, 0.18, 44.15], [-2.92, 4.57, 42.81], [-6.02, 4.57, 42.12], [-2.92, 4.57, 40.83], [-6.02, 0.19, 40.84], [-4.14, 0.18, 40.84], [-1.71, 0.19, 40.83], [-6.02, 4.57, 39.54], [-2.92, 4.57, 38.86], [-6.02, 4.57, 37.57], [-2.92, 0.19, 37.57], [-1.04, 0.18, 37.57], [-4.81, 0.19, 37.57], [-2.92, 4.57, 36.28], [-6.02, 4.57, 35.6], [-2.99, 4.56, 34.33], [-6.02, 0.22, 34.46], [-4.13, 0.22, 34.22], [-1.7, 0.15, 34.28], [-6.03, 4.6, 33.04], [-2.9, 4.54, 32.26], [-6.01, 4.52, 30.32], [-2.83, 0.13, 31.14], [-0.88, 0.12, 30.49], [-4.77, 0.22, 30.59], [-2.91, 4.65, 29.64], [-12.21, 4.57, 48.74], [-9.12, 4.57, 47.14], [-12.22, 0.2, 47.67], [-10.29, 0.19, 47.51], [-7.95, 0.19, 47.53], [-12.22, 4.56, 46.14], [-9.11, 4.57, 45.36], [-12.21, 4.56, 44.3], [-9.11, 0.19, 43.98], [-7.26, 0.18, 44.15], [-10.98, 0.18, 44.15], [-9.12, 4.57, 42.81], [-12.22, 4.57, 42.12], [-9.12, 4.57, 40.83], [-12.21, 0.19, 40.84], [-10.33, 0.18, 40.84], [-7.9, 0.19, 40.83], [-12.21, 4.57, 39.54], [-9.12, 4.57, 38.86], [-12.21, 4.57, 37.57], [-9.12, 0.19, 37.57], [-7.23, 0.18, 37.57], [-11.0, 0.19, 37.57], [-9.12, 4.57, 36.28], [-12.22, 4.57, 35.6], [-9.11, 4.55, 34.36], [-12.22, 0.19, 34.42], [-10.35, 0.18, 34.19], [-7.92, 0.19, 34.27], [-12.25, 4.58, 33.02], [-9.03, 4.47, 32.31], [-12.08, 4.55, 31.25], [-9.09, 0.17, 31.32], [-7.24, 0.19, 30.62], [-10.97, 0.26, 31.08], [-9.29, 4.71, 29.74], [-6.01, 1.65, 48.74], [-2.92, 1.65, 47.14], [-6.02, 3.12, 47.67], [-4.1, 3.11, 47.51], [-1.75, 3.11, 47.53], [-6.03, 1.64, 46.14], [-2.92, 1.65, 45.36], [-6.02, 1.64, 44.3], [-2.92, 3.11, 43.98], [-1.06, 3.1, 44.15], [-4.78, 3.1, 44.15], [-2.92, 1.65, 42.81], [-6.02, 1.65, 42.12], [-2.92, 1.65, 40.83], [-6.02, 3.11, 40.84], [-4.14, 3.1, 40.84], [-1.71, 3.11, 40.83], [-6.02, 1.65, 39.54], [-2.92, 1.65, 38.86], [-6.02, 1.65, 37.57], [-2.92, 3.11, 37.57], [-1.04, 3.1, 37.57], [-4.81, 3.11, 37.57], [-2.92, 1.65, 36.28], [-6.02, 1.65, 35.6], [-2.88, 1.64, 34.39], [-6.02, 3.25, 34.17], [-4.13, 3.05, 34.24], [-1.7, 3.13, 34.28], [-6.04, 1.63, 32.97], [-2.8, 1.64, 32.23], [-6.0, 1.64, 31.21], [-2.89, 3.0, 30.81], [-1.01, 3.19, 30.91], [-4.8, 3.06, 30.84], [-2.9, 1.53, 29.64], [-12.21, 1.65, 48.74], [-9.12, 1.65, 47.14], [-12.22, 3.12, 47.67], [-10.29, 3.11, 47.51], [-7.95, 3.11, 47.53], [-12.22, 1.64, 46.14], [-9.11, 1.65, 45.36], [-12.21, 1.64, 44.3], [-9.11, 3.11, 43.98], [-7.26, 3.1, 44.15], [-10.98, 3.1, 44.15], [-9.12, 1.65, 42.81], [-12.22, 1.65, 42.12], [-9.12, 1.65, 40.83], [-12.21, 3.11, 40.84], [-10.33, 3.1, 40.84], [-7.9, 3.11, 40.83], [-12.21, 1.65, 39.54], [-9.12, 1.65, 38.86], [-12.21, 1.65, 37.57], [-9.12, 3.11, 37.57], [-7.23, 3.1, 37.57], [-11.0, 3.11, 37.57], [-9.12, 1.65, 36.28], [-12.22, 1.65, 35.6], [-9.11, 1.65, 34.39], [-12.22, 3.11, 34.39], [-10.36, 3.1, 34.23], [-7.91, 3.09, 34.33], [-12.31, 1.63, 33.03], [-8.99, 1.72, 32.31], [-12.29, 1.65, 31.21], [-9.09, 3.03, 30.86], [-7.19, 3.04, 30.75], [-10.99, 3.04, 31.02], [-9.11, 1.53, 29.7]], "relaxed_positions_A": [[-8.26, 5.75, 7.57], [-6.2, 4.3, 7.6], [-8.26, 2.81, 7.26], [-6.19, 2.92, 9.42], [-8.26, 1.41, 9.49], [-6.2, 5.84, 9.53], [-8.26, 5.83, 11.56], [-6.2, 4.37, 11.57], [-8.26, 2.91, 11.52], [-6.19, 2.92, 13.6], [-8.26, 1.46, 13.6], [-6.19, 0.0, 13.6], [-8.26, 0.0, 15.66], [-6.19, 4.38, 15.66], [-8.26, 2.92, 15.66], [-6.19, 2.92, 17.73], [-8.26, 1.46, 17.73], [-6.19, 0.0, 17.73], [-8.26, 0.0, 19.79], [-6.19, 4.38, 19.79], [-8.26, 2.92, 19.79], [-6.19, 2.92, 21.86], [-8.26, 1.46, 21.86], [-6.19, 0.0, 21.86], [-8.25, 5.85, 23.93], [-6.19, 4.37, 23.91], [-8.29, 2.93, 23.89], [-6.18, 2.84, 25.78], [-8.24, 1.47, 25.95], [-6.18, -0.01, 26.06], [-8.33, 0.09, 28.58], [-6.17, 4.46, 28.12], [-8.15, 3.14, 27.67], [-4.13, 5.75, 7.57], [-2.07, 4.3, 7.6], [-4.13, 2.81, 7.26], [-2.06, 2.92, 9.42], [-4.13, 1.41, 9.49], [-2.07, 5.84, 9.53], [-4.13, 5.83, 11.56], [-2.07, 4.37, 11.57], [-4.13, 2.91, 11.52], [-2.06, 2.92, 13.6], [-4.13, 1.46, 13.6], [-2.06, 0.0, 13.6], [-4.13, 0.0, 15.66], [-2.06, 4.38, 15.66], [-4.13, 2.92, 15.66], [-2.06, 2.92, 17.73], [-4.13, 1.46, 17.73], [-2.06, 0.0, 17.73], [-4.13, 0.0, 19.79], [-2.06, 4.38, 19.79], [-4.13, 2.92, 19.79], [-2.06, 2.92, 21.86], [-4.13, 1.46, 21.86], [-2.06, 0.0, 21.86], [-4.13, 0.01, 23.93], [-2.04, 4.39, 23.93], [-4.08, 2.93, 23.88], [-1.97, 2.93, 26.01], [-4.12, 1.47, 25.94], [-2.09, 0.02, 26.02], [-3.94, 0.11, 28.57], [-2.05, 4.42, 28.02], [-4.21, 3.13, 27.68], [-0.0, 5.75, 7.57], [-10.33, 4.3, 7.6], [-0.0, 2.81, 7.26], [-10.32, 2.92, 9.42], [-0.0, 1.41, 9.49], [-10.32, 5.84, 9.53], [-12.39, 5.83, 11.56], [-10.32, 4.37, 11.57], [-0.0, 2.91, 11.52], [-10.32, 2.92, 13.6], [0.0, 1.46, 13.6], [-10.32, 0.0, 13.6], [0.0, 0.0, 15.66], [-10.32, 4.38, 15.66], [0.0, 2.92, 15.66], [-10.32, 2.92, 17.73], [0.0, 1.46, 17.73], [-10.32, 0.0, 17.73], [0.0, 0.0, 19.79], [-10.32, 4.38, 19.79], [0.0, 2.92, 19.79], [-10.32, 2.92, 21.86], [0.0, 1.46, 21.86], [-10.32, 0.0, 21.86], [-12.38, 5.83, 23.95], [-10.33, 4.39, 23.94], [-12.38, 2.91, 23.91], [-10.39, 2.94, 26.01], [0.01, 1.43, 26.02], [-10.27, 0.02, 26.05], [-0.0, 5.83, 28.05], [-10.29, 4.43, 28.06], [-12.36, 2.87, 28.15], [-6.07, 4.58, 48.85], [-2.98, 4.57, 47.25], [-6.08, 0.2, 47.77], [-4.16, 0.19, 47.62], [-1.81, 0.19, 47.64], [-6.09, 4.57, 46.25], [-2.98, 4.57, 45.47], [-6.08, 4.57, 44.41], [-2.98, 0.19, 44.09], [-1.12, 0.19, 44.26], [-4.84, 0.19, 44.26], [-2.98, 4.57, 42.92], [-6.08, 4.57, 42.23], [-2.98, 4.57, 40.94], [-6.08, 0.19, 40.94], [-4.2, 0.19, 40.94], [-1.77, 0.19, 40.94], [-6.08, 4.57, 39.65], [-2.99, 4.57, 38.97], [-6.08, 4.57, 37.68], [-2.98, 0.19, 37.68], [-1.1, 0.19, 37.68], [-4.87, 0.19, 37.68], [-2.98, 4.57, 36.39], [-6.08, 4.57, 35.71], [-3.02, 4.56, 34.41], [-6.08, 0.21, 34.53], [-4.2, 0.22, 34.35], [-1.77, 0.17, 34.35], [-6.08, 4.61, 33.15], [-3.05, 4.52, 32.39], [-6.1, 4.55, 30.33], [-2.99, 0.13, 31.28], [-1.08, 0.16, 30.87], [-4.87, 0.23, 30.64], [-2.92, 4.68, 29.76], [-12.27, 4.58, 48.85], [-9.18, 4.57, 47.25], [-12.28, 0.2, 47.77], [-10.35, 0.19, 47.62], [-8.01, 0.19, 47.64], [-12.28, 4.57, 46.25], [-9.18, 4.57, 45.47], [-12.27, 4.57, 44.41], [-9.17, 0.19, 44.09], [-7.32, 0.19, 44.26], [-11.04, 0.19, 44.26], [-9.18, 4.57, 42.92], [-12.28, 4.57, 42.23], [-9.18, 4.57, 40.94], [-12.27, 0.19, 40.94], [-10.39, 0.19, 40.94], [-7.96, 0.19, 40.94], [-12.27, 4.57, 39.65], [-9.18, 4.57, 38.97], [-12.27, 4.57, 37.68], [-9.18, 0.19, 37.68], [-7.3, 0.19, 37.68], [-11.06, 0.19, 37.68], [-9.18, 4.57, 36.39], [-12.28, 4.57, 35.71], [-9.16, 4.56, 34.43], [-12.28, 0.2, 34.49], [-10.4, 0.19, 34.33], [-7.97, 0.21, 34.35], [-12.28, 4.59, 33.11], [-9.14, 4.51, 32.39], [-12.23, 4.57, 31.34], [-9.18, 0.15, 31.32], [-7.32, 0.22, 30.66], [-11.08, 0.24, 30.98], [-9.34, 4.7, 29.78], [-6.07, 1.66, 48.85], [-2.98, 1.65, 47.25], [-6.08, 3.12, 47.77], [-4.16, 3.11, 47.62], [-1.81, 3.11, 47.64], [-6.09, 1.65, 46.25], [-2.98, 1.65, 45.47], [-6.08, 1.65, 44.41], [-2.98, 3.11, 44.09], [-1.12, 3.11, 44.26], [-4.84, 3.11, 44.26], [-2.98, 1.65, 42.92], [-6.08, 1.65, 42.23], [-2.98, 1.65, 40.94], [-6.08, 3.11, 40.94], [-4.2, 3.11, 40.94], [-1.77, 3.11, 40.94], [-6.08, 1.65, 39.65], [-2.99, 1.65, 38.97], [-6.08, 1.65, 37.68], [-2.98, 3.11, 37.68], [-1.1, 3.11, 37.68], [-4.87, 3.11, 37.68], [-2.98, 1.65, 36.39], [-6.08, 1.65, 35.71], [-2.98, 1.65, 34.46], [-6.08, 3.25, 34.28], [-4.21, 3.08, 34.4], [-1.76, 3.12, 34.36], [-6.09, 1.64, 33.05], [-3.0, 1.67, 32.34], [-6.1, 1.66, 31.28], [-3.0, 3.01, 30.89], [-1.11, 3.17, 31.04], [-4.9, 3.06, 30.86], [-3.01, 1.55, 29.7], [-12.27, 1.66, 48.85], [-9.18, 1.65, 47.25], [-12.28, 3.12, 47.77], [-10.35, 3.11, 47.62], [-8.01, 3.11, 47.64], [-12.28, 1.65, 46.25], [-9.18, 1.65, 45.47], [-12.27, 1.65, 44.41], [-9.17, 3.11, 44.09], [-7.32, 3.11, 44.26], [-11.04, 3.11, 44.26], [-9.18, 1.65, 42.92], [-12.28, 1.65, 42.23], [-9.18, 1.65, 40.94], [-12.27, 3.11, 40.94], [-10.39, 3.11, 40.94], [-7.96, 3.11, 40.94], [-12.27, 1.65, 39.65], [-9.18, 1.65, 38.97], [-12.27, 1.65, 37.68], [-9.18, 3.11, 37.68], [-7.3, 3.11, 37.68], [-11.06, 3.11, 37.68], [-9.18, 1.65, 36.39], [-12.28, 1.65, 35.71], [-9.17, 1.66, 34.46], [-12.28, 3.11, 34.47], [-10.41, 3.11, 34.35], [-7.96, 3.09, 34.41], [-12.31, 1.64, 33.1], [-9.13, 1.7, 32.35], [-12.34, 1.67, 31.28], [-9.19, 3.02, 30.89], [-7.28, 3.07, 30.86], [-11.08, 3.09, 31.06], [-9.16, 1.56, 29.71]], "largest_force_eV_per_A": 0.032}, "notes_on_the_results": {"warnings": ["Alone, the slab of TiCoSb has states deep in its gap, as a face that isn't fully reconstructed does. Its bare levels, the dipole and the work may therefore be far from a real surface's, and so may the line-up where the crystals hardly bond.", "The slab of TiO₂ carries a field, by which its levels are put 0.49 eV lower at the interface than in its middle. The values are less sure for that.", "In the slab of TiO₂, the elements' potentials have shifted from the bulk's by amounts that differ by 0.50 eV, and their mean places its edges.", "The joined cell has next to no gap in r²SCAN, so the offsets depend on how the states there are filled."]}, "run_times": ["structure search with the learned potential PET-MAD and D3 (243 atoms): 709 s on 16 vCPUs (AMD EPYC).", "r²SCAN+rVV10 potentials and edges of a bulk crystal in our DFT code, 2 runs (3 to 6 atoms): 4 to 10 s each on 16 vCPUs (AMD EPYC, Intel Xeon).", "HSE06 band edges of a bulk crystal in our DFT code, 2 runs (3 to 6 atoms): 6 to 9 s each on 16 vCPUs (AMD EPYC).", "r²SCAN+rVV10 relaxation of a slab in our DFT code, 3 runs (99 to 243 atoms): 179 to 2,443 s each on 16 vCPUs (AMD EPYC).", "r²SCAN+rVV10 single point of a slab in our DFT code, 3 runs (99 to 243 atoms): 78 to 744 s each on 16 vCPUs (AMD EPYC, Intel Xeon)."]}